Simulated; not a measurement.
{"material": "P6₃/mmc BaAgSb(0001) on P6₃/mmc BN(0001)", "family": "junctions of semiconductors and insulators", "design": {"substrate": "BN", "film": "BaAgSb", "fit": 1}, "method": "One abrupt interface between two stoichiometric slabs in vacuum, at 0 K, with the film strained to the substrate. Indices are on the axes of each space group's standard setting. Each crystal was relaxed beforehand in r²SCAN+rVV10 in VASP. The learned potential PET-MAD ranked its faces and endings, and with D3 chose the arrangement, and but for magnetic metals and some other magnets set the film's thinning and inner displacements and each slab's far face, which DFT holds as they are. r²SCAN+rVV10 in our DFT code (PAW, 480 eV, dipole correction) relaxed up to 6 Å on each side of the interface, and the same atoms of each slab alone, for up to three pairs of endings. The values are those of the pair with the highest work of separation less the cost of its two cuts, which is the potential's less what the bare slabs gain in DFT. Band edges are those of the unstrained bulk crystals in HSE06, plus any spin–orbit shift from r²SCAN in VASP, lined up by the atoms' potentials in each slab's middle, and followed to the interface along any field there.", "check_against_measurements": {"summary": "The valence offsets were compared with published measurements on 103 pairs, whatever face was measured, and the conduction offsets on 40, many of them derived from measured gaps. They were 0.91 and 0.93 eV off (root mean square). Half of the valence offsets were within 0.38 eV, but 19 missed by over 1 eV, and the worst by 3.9 eV. Sorted afterwards, those with a face that is said to be made neutral by a partly filled plane, or with a warning of a field, did no better than predicting no change, and those with a gap of over 6 eV were about 1.2 eV off. The work and the dipole are unchecked. About a fifth of the library was added after this comparison: most of its magnets, ordered alloys and semimetals, every crystal of over 24 atoms, and those with Pr, Nd or a noble gas.", "properties": {"valence offset": {"bar": "missed, with a mean error in a change of 0.92 eV, against a bar of 0.35 and 1.76 for predicting no change", "least_change_taken_as_resolved": "0.95 eV"}, "conduction offset": {"bar": "missed, with a mean error in a change of 0.70 eV, against a bar of 0.35 and 1.42 for predicting no change", "least_change_taken_as_resolved": "0.95 eV"}}}, "warnings": ["Nothing tests how far the two crystals would react in time, or whether this interface could be grown. Other faces, endings or oxygen contents can give very different values."], "caution": "Some of these results are doubtful; see the notes after them.", "substrate": {"formula": "BN", "space_group": "P6_3/mmc", "lattice_lengths_A": [2.502, 2.502, 6.471], "face": "(0001)", "cells_in_the_ending": 1, "outer_planes_before_relaxing": "BN, BN at 3.2 Å", "on_the_relaxed_bare_face": "each element's outermost atom lies at a depth of 0.0 Å for B and 0.0 Å for N", "hse06_gap_eV": 5.52, "r2scan_rvv10_gap_without_spin_orbit_coupling_eV": 4.72, "spin_orbit_coupling_included": false, "bare_ionisation_energy_eV": 6.58, "bare_electron_affinity_eV": 1.07}, "film": {"formula": "BaAgSb", "space_group": "P6_3/mmc", "lattice_lengths_A": [4.844, 4.844, 9.208], "face": "(0001)", "cells_in_the_ending": 2, "outer_planes_before_relaxing": "Ba, Ag₂Sb₂ at 2.3 Å", "on_the_relaxed_bare_face": "each element's outermost atom lies at a depth of 0.0 Å for Ba, 1.7 Å for Sb and 1.7 Å for Ag", "note": "The lattice lengths are the unstrained crystal's, and the bare levels the strained film's.", "hse06_gap_eV": 0.35, "r2scan_rvv10_gap_without_spin_orbit_coupling_eV": 0.26, "spin_orbit_coupling_included": true, "bare_ionisation_energy_eV": 1.3, "bare_electron_affinity_eV": 0.95}, "fit": "2 cells of BaAgSb(0001) on 8 of BN(0001), with [2-1-10] along [11-20], in 43.4 Å² and 126 atoms; the film is strained by +3.3% and +3.3% in the plane and −2.6% along its normal", "values": {"valence_offset_eV": 5.32, "conduction_offset_eV": 0.16, "work_of_separation_J_per_m2": 0.32, "shortest_distance_across_A": 3.19, "interface_dipole_eV": 0.04, "alignment": "staggered (type II), with the lower conduction edge in BN and the higher valence edge in BaAgSb"}, "standard_errors": {"valence_offset_eV": 0.2, "conduction_offset_eV": 0.2, "interface_dipole_eV": 0.2}, "definitions": {"valence_offset_eV": "The film's valence edge less the substrate's.", "conduction_offset_eV": "The film's conduction edge less the substrate's.", "work_of_separation_J_per_m2": "The energy to part the interface into two relaxed slabs, with the film still strained.", "shortest_distance_across_A": "The shortest distance between an atom of the substrate and one of the film.", "interface_dipole_eV": "How far joining raises the film's levels against the substrate's, from where a common vacuum level puts them.", "standard_errors": "Rough allowances for tied endings, a field in a slab, charge in r²SCAN's bands or a semimetal's gap on the k-mesh. They aren't statistical, and leave out the method's own error."}, "search": ["the learned potential PET-MAD, with D3's dispersion, relaxed 32 placings, and has a work of separation of 0.35 J/m² for this one", "BN ends, before relaxing and in one cell of its face, in BN, BN at 3.2 Å", "BaAgSb(0001) is made neutral by a partly filled outer plane, and ends, before relaxing and in 2 cells of its face, in Ba, Ag₂Sb₂ at 2.3 Å"], "other_endings": [], "bonding": "shortest distance across 3.19 Å (Ba–B, the film's atom first); contacts within 1.17 times their covalent radii and 0.7 Å of both atoms' shortest: Ba–B 6.9 per nm² at 3.19–3.31 Å, Ba–N 6.9 per nm² at 3.20–3.30 Å", "structure": {"cell_A": [[5.005, 0.0, 0.0], [0.0, 8.668, 0.0], [0.0, 0.0, 56.0]], "symbols": "B N B N B N B N B N B N B N B N B N B N B N B N B N B N B N B N B N B N B N B N B N B N B N B N B N B N B N B N B N B N B N B N B N B N B N B N B N B N B N B N B N B N B N B N B N B N B N B N Ba Ag Sb Ag Sb Ba Ba Ag Sb Ag Sb Ba Ba Ag Sb Ag Sb Ba Ba Ag Sb Ag Sb Ba Ba Ag Sb Ag Sb Ba", "substrate_atoms": 96, "positions_from_the_learned_potential_A": [[0.02, 1.44, 7.48], [1.27, 0.72, 7.48], [1.24, 0.71, 10.8], [4.99, 1.44, 10.8], [0.0, 1.44, 14.17], [1.25, 0.72, 14.17], [1.25, 0.72, 17.4], [0.0, 1.44, 17.4], [0.01, 1.44, 20.76], [1.26, 0.72, 20.76], [1.25, 0.69, 24.12], [5.0, 1.42, 24.09], [2.52, 1.44, 7.48], [3.77, 0.72, 7.48], [3.74, 0.71, 10.8], [2.49, 1.44, 10.8], [2.5, 1.44, 14.17], [3.75, 0.72, 14.17], [3.75, 0.72, 17.4], [2.5, 1.44, 17.4], [2.51, 1.44, 20.76], [3.76, 0.72, 20.76], [3.75, 0.69, 24.12], [2.5, 1.42, 24.11], [1.27, 3.61, 7.48], [2.52, 2.89, 7.48], [2.49, 2.88, 10.8], [1.24, 3.6, 10.8], [1.25, 3.61, 14.17], [2.5, 2.89, 14.17], [2.5, 2.89, 17.4], [1.25, 3.61, 17.4], [1.26, 3.61, 20.76], [2.51, 2.89, 20.76], [2.5, 2.85, 24.08], [1.25, 3.59, 24.06], [0.02, 5.78, 7.48], [1.27, 5.06, 7.48], [1.24, 5.05, 10.8], [4.99, 5.77, 10.8], [0.0, 5.78, 14.17], [1.25, 5.06, 14.17], [1.25, 5.06, 17.4], [0.0, 5.78, 17.4], [0.01, 5.78, 20.76], [1.26, 5.05, 20.76], [1.26, 5.04, 24.06], [0.0, 5.75, 24.14], [3.77, 3.61, 7.48], [0.02, 2.89, 7.48], [5.0, 2.88, 10.8], [3.74, 3.6, 10.8], [3.75, 3.61, 14.17], [5.0, 2.89, 14.17], [5.0, 2.89, 17.4], [3.75, 3.61, 17.4], [3.76, 3.61, 20.76], [0.01, 2.89, 20.76], [0.0, 2.85, 24.03], [3.76, 3.59, 24.06], [2.52, 5.78, 7.48], [3.77, 5.06, 7.48], [3.74, 5.05, 10.8], [2.49, 5.77, 10.8], [2.5, 5.78, 14.17], [3.75, 5.06, 14.17], [3.75, 5.06, 17.4], [2.5, 5.78, 17.4], [2.51, 5.78, 20.76], [3.76, 5.05, 20.76], [3.75, 5.04, 24.06], [2.5, 5.75, 24.08], [1.27, 7.95, 7.48], [2.52, 7.22, 7.48], [2.49, 7.21, 10.8], [1.24, 7.94, 10.8], [1.25, 7.95, 14.17], [2.5, 7.22, 14.17], [2.5, 7.22, 17.4], [1.25, 7.95, 17.4], [1.26, 7.94, 20.76], [2.51, 7.22, 20.76], [2.5, 7.21, 24.13], [1.25, 7.92, 24.15], [3.77, 7.95, 7.48], [0.02, 7.22, 7.48], [5.0, 7.21, 10.8], [3.74, 7.94, 10.8], [3.75, 7.95, 14.17], [5.0, 7.22, 14.17], [5.0, 7.22, 17.4], [3.75, 7.95, 17.4], [3.76, 7.94, 20.76], [0.01, 7.22, 20.77], [0.0, 7.21, 24.16], [3.75, 7.92, 24.15], [2.51, 8.46, 48.52], [0.01, 1.18, 46.52], [2.51, 2.55, 46.61], [2.51, 5.36, 46.77], [0.01, 6.9, 46.82], [2.51, 8.32, 44.4], [0.01, 4.03, 44.49], [2.51, 2.56, 42.19], [0.01, 1.12, 42.19], [0.01, 6.9, 42.19], [2.51, 5.45, 42.19], [2.51, 8.34, 39.95], [0.01, 4.01, 39.95], [0.01, 1.12, 37.71], [2.51, 2.56, 37.71], [2.51, 5.45, 37.71], [0.01, 6.9, 37.71], [2.51, 8.34, 35.46], [0.01, 4.01, 35.46], [2.51, 2.56, 33.22], [0.01, 1.12, 33.22], [0.01, 6.9, 33.22], [2.51, 5.45, 33.22], [2.51, 8.37, 30.85], [0.01, 3.99, 30.97], [0.02, 1.03, 28.63], [2.51, 2.57, 28.68], [2.51, 5.53, 28.81], [0.01, 6.89, 28.74], [0.01, 4.06, 26.86]], "relaxed_positions_A": [[0.02, 1.44, 7.48], [1.27, 0.72, 7.48], [1.24, 0.71, 10.8], [4.99, 1.44, 10.8], [0.0, 1.44, 14.17], [1.25, 0.72, 14.17], [1.25, 0.72, 17.4], [0.0, 1.44, 17.4], [0.01, 1.44, 20.73], [1.26, 0.72, 20.73], [1.25, 0.69, 24.08], [5.0, 1.41, 24.05], [2.52, 1.44, 7.48], [3.77, 0.72, 7.48], [3.74, 0.71, 10.8], [2.49, 1.44, 10.8], [2.5, 1.44, 14.17], [3.75, 0.72, 14.17], [3.75, 0.72, 17.4], [2.5, 1.44, 17.4], [2.51, 1.44, 20.73], [3.76, 0.72, 20.73], [3.75, 0.69, 24.08], [2.5, 1.41, 24.05], [1.27, 3.61, 7.48], [2.52, 2.89, 7.48], [2.49, 2.88, 10.8], [1.24, 3.6, 10.8], [1.25, 3.61, 14.17], [2.5, 2.89, 14.17], [2.5, 2.89, 17.4], [1.25, 3.61, 17.4], [1.26, 3.61, 20.73], [2.51, 2.88, 20.73], [2.5, 2.84, 24.05], [1.25, 3.58, 24.03], [0.02, 5.78, 7.48], [1.27, 5.06, 7.48], [1.24, 5.05, 10.8], [4.99, 5.77, 10.8], [0.0, 5.78, 14.17], [1.25, 5.06, 14.17], [1.25, 5.06, 17.4], [0.0, 5.78, 17.4], [0.01, 5.77, 20.73], [1.26, 5.05, 20.73], [1.25, 5.03, 24.01], [-0.0, 5.74, 24.06], [3.77, 3.61, 7.48], [0.02, 2.89, 7.48], [5.0, 2.88, 10.8], [3.74, 3.6, 10.8], [3.75, 3.61, 14.17], [5.0, 2.89, 14.17], [5.0, 2.89, 17.4], [3.75, 3.61, 17.4], [3.76, 3.61, 20.73], [0.01, 2.88, 20.73], [-0.0, 2.84, 24.0], [3.75, 3.58, 24.03], [2.52, 5.78, 7.48], [3.77, 5.06, 7.48], [3.74, 5.05, 10.8], [2.49, 5.77, 10.8], [2.5, 5.78, 14.17], [3.75, 5.06, 14.17], [3.75, 5.06, 17.4], [2.5, 5.78, 17.4], [2.51, 5.77, 20.73], [3.76, 5.05, 20.73], [3.75, 5.03, 24.01], [2.5, 5.75, 24.03], [1.27, 7.95, 7.48], [2.52, 7.22, 7.48], [2.49, 7.21, 10.8], [1.24, 7.94, 10.8], [1.25, 7.95, 14.17], [2.5, 7.22, 14.17], [2.5, 7.22, 17.4], [1.25, 7.95, 17.4], [1.26, 7.94, 20.73], [2.51, 7.22, 20.73], [2.5, 7.2, 24.09], [1.25, 7.91, 24.09], [3.77, 7.95, 7.48], [0.02, 7.22, 7.48], [5.0, 7.21, 10.8], [3.74, 7.94, 10.8], [3.75, 7.95, 14.17], [5.0, 7.22, 14.17], [5.0, 7.22, 17.4], [3.75, 7.95, 17.4], [3.76, 7.94, 20.73], [0.01, 7.22, 20.73], [-0.0, 7.2, 24.1], [3.75, 7.91, 24.09], [2.51, 8.49, 48.47], [0.01, 1.21, 46.47], [2.51, 2.58, 46.56], [2.5, 5.39, 46.71], [0.0, 6.94, 46.77], [2.51, 8.35, 44.35], [0.01, 4.07, 44.44], [2.51, 2.59, 42.14], [0.01, 1.15, 42.14], [0.01, 6.93, 42.14], [2.51, 5.48, 42.14], [2.51, 8.37, 39.9], [0.01, 4.04, 39.9], [0.01, 1.15, 37.66], [2.51, 2.59, 37.66], [2.51, 5.48, 37.66], [0.01, 6.93, 37.66], [2.51, 8.37, 35.41], [0.01, 4.04, 35.41], [2.51, 2.59, 33.17], [0.01, 1.15, 33.17], [0.01, 6.93, 33.17], [2.51, 5.48, 33.17], [2.51, 8.38, 30.85], [0.01, 4.03, 30.98], [0.01, 1.07, 28.6], [2.51, 2.57, 28.61], [2.51, 5.55, 28.81], [0.01, 6.93, 28.7], [0.01, 4.11, 26.93]], "largest_force_eV_per_A": 0.055}, "notes_on_the_results": {"warnings": ["In the slab of BaAgSb, the elements' potentials have shifted from the bulk's by amounts that differ by 0.26 eV, and their mean places its edges.", "BaAgSb's bare levels, and so the dipole, are those of its partly filled plane, and may be far from a real surface's. So may the line-up, where the crystals hardly bond.", "In r²SCAN's narrower gaps the two crystals' bands overlap, so charge that passes between them may make the offsets too small."]}, "run_times": ["structure search with the learned potential PET-MAD and D3 (126 atoms): 545 s on 16 vCPUs (AMD EPYC).", "r²SCAN+rVV10 potentials and edges of a bulk crystal in our DFT code, 2 runs (4 to 6 atoms): 3 to 6 s each on 16 vCPUs (AMD EPYC).", "HSE06 band edges of a bulk crystal in our DFT code, 2 runs (4 to 6 atoms): 4 to 11 s each on 16 vCPUs (AMD EPYC).", "r²SCAN+rVV10 relaxation of a slab in our DFT code, 3 runs (30 to 126 atoms): 33 to 388 s each on 16 vCPUs (Intel Xeon).", "r²SCAN+rVV10 single point of a slab in our DFT code, 3 runs (30 to 126 atoms): 26 to 321 s each on 16 vCPUs (Intel Xeon)."]}